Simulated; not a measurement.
{"formula": "Ba2CeCu2S5", "space_group": "C2/m", "property": "effective masses", "method": {"name": "r²SCAN without spin–orbit coupling or phonons, as the bare bands' conductivity masses, averaged over each edge's carriers at 300 K", "program": "The DFT code and BoltzTraP2 26.3.1"}, "notes": ["A carrier's mass is the harmonic mean over directions.", "The distance to the next band is the least at one k-point, among the states within 0.1 eV of the edge.", "Values are capped at 50 mₑ. A heavier mass is only rough, and the interpolation's noise can make it far too light.", "Coordinates of k are in the reciprocal axes of the conventional cell.", "The remaining notes are on the crystal's structure and ground state.", "r²SCAN leaves the 4f electron of trivalent Ce at the Fermi level, which can make an insulator a metal. A partly filled 4f shell has several states in r²SCAN, and a calculation can end in one that is up to 0.1 eV per atom above the lowest.", "r²SCAN puts Cu's and Ag's filled d levels too high, so such a compound's gap is typically 0.6 to 1.1 eV too narrow, and can close."], "caution": "Some of these results are doubtful; see the notes after them.", "structure": {"cell": {"a": 13.632, "b": 4.094, "c": 9.367, "beta": 115.78}, "sites": [["Ba", "4i", 0.1771, 0, 0.6967], ["Ce", "2a", 0, 0, 0], ["Cu", "4i", 0.4479, 0, 0.7035], ["S", "2d", 0, 0.5, 0.5], ["S", "4i", 0.1437, 0, 0.3102], ["S", "4i", 0.3883, 0, 0.0672]], "relaxed_in": "r²SCAN", "starting_structure": "a guess, made by putting other elements into another crystal's structure, and relaxing or resizing it with learned potentials"}, "values": {"electron_mass_mₑ": 19, "electron_masses_by_direction_mₑ": {"along b": 6.7, "at 17° from [10−1]": "over 50", "at 6° from [101]": "over 50"}, "electron_density_of_states_mass_mₑ": 22, "effective_density_of_conduction_states_at_300_K_per_cm3": 2.5e+21, "conduction_bottom_at": "zone-boundary point k = (0.5, 0.5, 0)", "distance_to_the_next_conduction_band_eV": 0.0, "hole_mass_mₑ": 1.6, "hole_masses_by_direction_mₑ": {"along b": 0.83, "at 3° from a": 1.8, "at 3° from the normal to the ab plane": 15}, "hole_density_of_states_mass_mₑ": 2.6, "effective_density_of_valence_states_at_300_K_per_cm3": 1e+20, "valence_top_at": "Γ", "distance_to_the_next_valence_band_eV": 0.0}, "ground_state": {"method": "r²SCAN", "program": "dft", "energy_above_hull_meV_per_atom": 0, "magnetic_order": "none"}, "notes_on_the_results": {"notes": ["Electrons, whose edge lies at the zone-boundary point k = (0.5, 0.5, 0): 6.68 mₑ along b, 110 at 17° from [10−1] and 290 at 6° from [101], with a harmonic mean of 18.5. Their density-of-states mass, with all bands and valleys, is 21.8 mₑ. At the edge's own wavevector, the next band lies 0.03 eV higher. Among the states within 0.1 eV of the edge, that vertical distance falls to zero.", "The gap of these bands, 0.38 eV, is well under HSE06's with spin–orbit coupling, 1.19, so their edges may be other states than the real ones, or have other shapes.", "The conduction band may be cerium's 4f, which r²SCAN misplaces.", "The remaining notes are on the crystal's structure and ground state.", "Its Ce comes out tetravalent, with no moment, which is doubtful in a compound without N, O, F or Cl: in our tests Ce was trivalent in all 30 such compounds that had a gap and a measured structure, though most of their formulas ask for that. So the real crystal, if it exists, may have moments on Ce, and then a narrower gap or none, whatever the method's usual error."], "on_the_method": {"known_error": "We have no test on bands as narrow as its electrons', whose masses depend strongly on the functional, and whose real carriers often hop as small polarons."}}, "run_times": {"this_property": ["r²SCAN single point with band energies, 5 runs (10 atoms, 108 k-points): from 9 s (bands at 296 k-points) to 27 s (bands at 69 k-points) on 16 vCPUs, summing to 84 s.", "r²SCAN single point with band energies (10 atoms, 108 k-points, bands at 28 k-points): 23 s on 4 vCPUs (Intel Xeon).", "BoltzTraP2, band interpolation and Boltzmann transport (10 atoms, 10 bands, 610 irreducible k-points): 39 s on 4 vCPUs (AMD EPYC).", "Together these used 27 vCPU-minutes."]}}